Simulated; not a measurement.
{"title": "Diffusion of Cr through Mo₃Si, as an interstitial", "series": ["Cr in silicides, between the sites", "Guests in Mo₃Si, between the sites"], "method": "Plane-wave PAW DFT in our DFT code, in a neutral periodic cell of the ideal crystal, of fixed size, at 0 K, with no zero-point energy or spin–orbit coupling. The learned potential PET-MAD-S 1.6 proposed starting structures, and gives none of the values. r²SCAN relaxed them with quicker settings: a 2×2×2 k-mesh, a smearing of 0.2 eV, coarser grids, larger cores for a host's late metals, and plane waves that fade out around 390 eV. r²SCAN's energies are single points at those structures, on a 5×5×5 mesh (interpolated from a coarser one) with that cutoff at 510 eV and a search for lower electronic and magnetic states, and are extrapolated from a smearing of 0.1 eV to none. PBEsol, RPBE and optB86b-vdW gave single points on the coarse mesh, with spin only where r²SCAN has moments and with those structures stretched to each one's own lattice, and take r²SCAN's correction for the mesh.", "search": "The potential found 7 forms and tried 17 paths between them. r²SCAN then made 11 relaxations, screened the saddles that could matter by single points, and made 1 climbing-image elastic band, from bent starts. No saddle's vibrations were calculated. The search lets the guest push out a host atom that stays near, but adds no other defect to the ideal crystal. This is diffusion through the perfect lattice, while in a real film grain boundaries are often much faster.", "definitions": "The migration barrier is the highest saddle of the lowest path found on which the guest can travel without end, over the defect's lowest form. The highest saddle over the guest's own element is the solution energy plus the barrier. The guest comes from body-centred cubic Cr, begun antiferromagnetic, whose atoms' moments, in μB, are 2.5 in r²SCAN, 0.0 in PBEsol, 1.4 in RPBE and 0.8 in optB86b-vdW. A relaxation volume is by how much the defect would swell a free crystal, and directions are on the conventional cell's three axes.", "known_errors": "Interstitials' barriers in compounds haven't been checked against measurements. In tests, a final mesh 1.6 times as dense moved 9 barriers by 0.01 eV on average (0.4% of their size, and 0.03 eV at most), and 21 vacancies' formation energies by 0.03 eV on average (1.4% of their size, and 0.13 eV at most). Cells of twice the size moved 14 barriers by 0.09 eV on average (3.0% of their size, and 0.39 eV at most), and 12 vacancies' formation energies by 0.07 eV on average (2.3% of their size, and 0.29 eV at most). VASP in our DFT code's place moved 7 barriers by 0.01 eV on average (0.3% of their size, and 0.02 eV at most), and 4 vacancies' formation energies by 0.01 eV on average (0.3% of their size, and 0.02 eV at most). The search can miss a lower path or form. Of 53 routes that a test searched again, twice as hard and with other potentials, 4 ended with a saddle or a resting form over 0.1 eV lower, and 2 with one that much higher, by up to 23% of the barrier. ", "host": {"name": "Mo₃Si", "structure": "Cr₃Si type (A15)", "space_group": "Pm-3n (223)", "r²SCAN lattice constants, Å": [4.884, 4.884, 4.884], "r²SCAN bulk modulus, GPa": 264, "supercell": "128 sites, at least 13.81 Å from their images", "formation energy, eV per atom": {"r²SCAN": -0.33, "PBEsol": -0.37, "RPBE": -0.31, "optB86b-vdW": -0.31}, "r²SCAN mean Bader charges, e": {"Mo": 0.2, "Si": -0.62}, "r²SCAN chemical potentials, in eV from the pure elements'": {"Mo-rich": {"Mo": 0.0, "Si": -1.32}, "Si-rich": {"Mo": -0.44, "Si": 0.0}}}, "values": {"migration barrier, eV": {"r²SCAN": 0.82, "PBEsol": 0.81, "RPBE": 0.82, "optB86b-vdW": 0.83}, "solution energy, eV": {"r²SCAN": 6.21, "PBEsol": 5.83, "RPBE": 5.55, "optB86b-vdW": 5.57}, "highest saddle over the guest's own element, eV": {"r²SCAN": 7.03, "PBEsol": 6.64, "RPBE": 6.37, "optB86b-vdW": 6.4}, "directions": "That barrier is for travel in all three dimensions.", "agreement": "r²SCAN, PBEsol, RPBE and optB86b-vdW put the migration barrier from 0.81 to 0.83 eV, a spread of 2% of r²SCAN's value."}, "rates": {"about": "Each is log₁₀ of a rate in s⁻¹, as ν exp(−E/kT) with that functional's energy. ν is 3.6 THz, the frequency in a sine-shaped well of the limiting hop's r²SCAN height, length and mass. That leaves out the entropy and the number of equivalent hops, which can add two or more decades, and an error of 0.1 eV is 0.75 decades at 400 °C.", "one interstitial's passages over the highest saddle": {"100 °C": {"r²SCAN": 1.4, "PBEsol": 1.6, "RPBE": 1.4, "optB86b-vdW": 1.4}, "400 °C": {"r²SCAN": 6.4, "PBEsol": 6.5, "RPBE": 6.4, "optB86b-vdW": 6.3}, "800 °C": {"r²SCAN": 8.7, "PBEsol": 8.8, "RPBE": 8.7, "optB86b-vdW": 8.7}}}, "the lowest form, in r²SCAN": {"form": "The guest lies off the sites, 1.72 Å from the nearest.", "guest's nearest atoms' distances, Å": {"Mo": [2.2, 2.2, 2.2], "Si": [2.31, 2.31]}, "guest's Bader charge, e": 0.05, "guest's Bader volume, Å³": 10.3, "guest's moment, μB": 0.0, "relaxation volume, Å³": 18.4, "atoms around the guest (x y z from it, Å)": "Mo -1.56 -1.55 0.00; Mo 1.56 0.01 1.56; Mo 0.00 1.56 -1.55; Si 1.34 -1.32 -1.33; Si -1.32 1.34 1.34; Mo -1.21 -1.19 -2.41; Mo -1.20 -1.20 2.41; Mo 1.21 -2.40 1.22; Mo -2.41 1.21 -1.21; Mo 2.41 1.22 -1.20; Mo 1.22 2.42 1.21"}, "the highest saddle, in r²SCAN": {"on a hop in which": "the guest moves 2.45 Å", "guest's nearest atoms' distances, Å": {"Mo": [2.0, 2.28, 2.28], "Si": [2.22]}, "guest's Bader charge, e": -0.01, "guest's Bader volume, Å³": 10.3, "guest's moment, μB": 0.0, "relaxation volume, Å³": 19.3, "atoms around the guest (x y z from it, Å)": "Mo 0.00 0.18 1.99; Si 0.00 1.67 -1.46; Mo -1.29 -1.24 -1.42; Mo 1.29 -1.24 -1.42; Mo 0.00 -2.32 1.23; Mo -2.39 1.35 -0.02; Mo 2.39 1.35 -0.02; Mo 0.00 2.57 1.22; Si -2.40 -1.07 1.22; Si 2.41 -1.07 1.22"}, "path": {"about": "Energies here are r²SCAN's with the quicker settings, over form A, which is the lowest with the final ones. These hops can be repeated without end, and each round advances the guest by 2.44 Å along [1 0 0] on average.", "forms": {"A": {"energy, eV": 0.0, "form": "The guest lies off the sites, 1.72 Å from the nearest."}}, "hops": [{"from": "A", "to": "A", "in which": "the guest moves 2.45 Å", "top, eV": 0.85}]}, "run_times": ["r²SCAN relaxation of the perfect supercell, in our DFT code (128 atoms): 153 s on 16 vCPUs (Intel Xeon).", "r²SCAN single points at the full cutoff, on the fine mesh with a search for lower electronic states, and on the coarse mesh, in our DFT code, 3 runs (128 to 129 atoms): 41 to 58 s each on one H100.", "single points in PBEsol, RPBE, optB86b-vdW, in our DFT code, 2 runs (128 to 129 atoms): 14 to 25 s each on one H100.", "relaxations of a reference crystal or molecule in each functional, in our DFT code, 8 runs (1 to 8 atoms): 6 to 30 s each on 8 vCPUs (AMD EPYC).", "a search for forms and paths with the learned potential PET-MAD-S 1.6, which only proposes structures (129 atoms): 1,205 s on 8 vCPUs (AMD EPYC).", "a stretch of the search for the lowest path, which is many r²SCAN relaxations and elastic bands, in our DFT code (129 atoms): 104 s on one H100."]}